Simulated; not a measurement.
{"formula": "BaAl2Sn2", "space_group": "Pnma", "property": "Bader charges", "method": {"name": "r²SCAN, with Bader's analysis of the density", "program": "our DFT code", "known_error": "In our tests on over 100 crystals, our DFT code's and VASP's mean charges of an element differed by 0.01 e in the median, and by about 0.3 e at most, in perchlorates, where our DFT code's match a calculation with all the electrons."}, "notes": ["Sites are numbered by element in the order of the structure's list, and are given only where an element's atoms differ by 0.05 e or more.", "A Bader charge is not an oxidation state: in a salt it's usually smaller, and in an alloy it also counts how the atoms share the space.", "Our own script averages the atoms' charges, and gives any maximum of the density on a bond between two like atoms of a non-metal or metalloid to those atoms.", "Electrons between the atoms, as in an electride, count as an atom's unless the density has a maximum there.", "The values leave out spin–orbit coupling."], "caution": "The crystal's structure or ground state is in some doubt; see the notes after the results.", "values": {"mean_charges_e": {"Ba": 1.31, "Al": 1.18, "Sn": -1.83}, "charges_of_unlike_sites_e": {"Al1": 1.22, "Al2": 1.14, "Sn1": -1.77, "Sn2": -1.89}, "mean_basin_volumes_Å3": {"Ba": 29.8, "Al": 14.8, "Sn": 43.1}}, "structure": {"cell": {"a": 10.734, "b": 4.608, "c": 11.762}, "sites": [["Ba", "4c", 0.2456, 0.25, 0.1762], ["Al", "4c", 0.0445, 0.25, 0.8758], ["Al", "4c", 0.101, 0.25, 0.454], ["Sn", "4c", 0.3568, 0.25, 0.4601], ["Sn", "4c", 0.471, 0.25, 0.8438]], "relaxed_in": "r²SCAN", "starting_structure": "a guess, made by putting other elements into another crystal's structure, and relaxing or resizing it with learned potentials"}, "ground_state": {"method": "r²SCAN", "program": "our DFT code", "energy_above_hull_meV_per_atom": 33, "magnetic_order": "none"}, "notes_on_the_results": {"notes": ["The remaining notes are on the crystal's structure and ground state.", "Learned potentials relaxed some other structures of this formula and put them higher, and DFT didn't calculate them, so one may still be lower."]}, "run_times": {"this_property": ["Our DFT code, r²SCAN single point with Bader charges (20 atoms, 192 k-points): 40 s on 16 vCPUs (Intel Xeon)."]}}